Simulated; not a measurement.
{"reaction": "TiHF3 + BH3 → TiH2F2 + BH2F", "what": "Exchange of ligands in the gas: F on Ti changes places with H on the B of BH3.", "about": "One reaction of two uncharged molecules in the gas. The first is a precursor for atomic layer or chemical vapour deposition, a fragment of one or the product of its earlier exchanges, and the other a co-reactant, etchant, by-product or radical that it may meet. Such reactions run where doses overlap, and are only analogues of those on a surface. The reaction was listed by rule, so the same pair may react faster in another way, and its molecules may never have been made. Each is taken as a monomer, though some, such as BH3 and many of Al's, dimerise. Formulas show which atoms are joined, and no multiple bonds.", "method": {"program": "PySCF 2.15.1, in Gaussian basis sets with density fitting. Elements beyond Kr have scalar-relativistic core potentials, and lighter ones no relativity.", "search": "The learned potential OrbMol-v2 searched each molecule's shapes, conformers and spins. It sought the path from random guesses with the bonds half made, and by drawing the free molecules together, and followed each saddle down on both sides. Isomers of one complex are taken to interconvert freely.", "structures": "The lowest few forms of each molecule and the lowest path's saddles were relaxed in ωB97X-D3(BJ), in def2-TZVP with def2-SVP on C and H. So were that path's intermediates, and the reactants' complex and the deepest one where the potential binds them by over 34 kJ/mol, in one whole spin. That functional also gave the harmonic vibrations (by finite differences), the dipoles, the Mayer bond orders and the Hirshfeld charges, whose free atoms are spherical, spin-restricted Hartree–Fock ones.", "energies": "Single points on those structures in def2-TZVPD, with no counterpoise correction. ωB97M-V is the main method, and each molecule has the spin that is lowest in it. Open shells are unrestricted, and so is a singlet saddle, pair's complex or molecule with a partly filled d shell, where ωB97X-D3(BJ) finds that lower. Those states were tested for stability only in that functional, from which the others start. The d⁰ molecules of Cr, Ru and Os were tested too, unless a doubt says otherwise, but are taken as open shells only where all four functionals prefer that by 8 kJ/mol or more, since exact exchange favours it. Other singlet molecules are restricted and untested. r²SCAN has no exact exchange, and usually puts barriers too low. Spin–orbit coupling is left out, but for the levels of free O, OH and halogen atoms, which are from separate first-order PBE0 runs in our DFT code.", "CCSD(T)": "On restricted Hartree–Fock orbitals with a frozen core, in def2-TZVPP, plus MP2's change on going to def2-QZVPP. It isn't extrapolated to a complete basis. Transition metals' outer s and p shells, and the d shells of Ga to Br and In to I, are correlated in these valence bases with no counterpoise correction, which overbinds their saddles and complexes (by up to 26 kJ/mol, or 39%, in a few tests in MP2).", "thermal_terms": "Ideal gases at 1 bar, of rigid rotors with unscaled harmonic vibrations, each in one conformer. The entropy of modes under about 100 cm⁻¹ is damped by Grimme's formula. All the methods share these terms.", "rates": "Transition-state theory from the free reactants over each saddle, with Eckart's tunnelling. That is in series with their meeting, as hard spheres 5 Å across, and with the products' parting, by detailed balance with such a meeting (or for a single product, with its falling apart at kT/h). They're forward rates, in the limit of high pressure, with any complex in a steady state. An error of 10 kJ/mol changes one eightfold at 300 °C. The shared entropies' error can be tenfold too, and isn't in the spread."}, "known_errors": ["Against measurements on small molecules, ωB97M-V missed three of our five marks. Its reaction enthalpies are off by 7 kJ/mol on average (8%) in 27 cases with no transition metal, which passed, and by 20 (24%) in 14 with one, which missed. Its 16 rates of abstraction are off threefold on average, which passed. Its 12 other rates are off twentyfold, and their changes between like cases by 106%, which missed. The worst are its only two of transition metals: Ti(NMe2)4 with NH3 is ten million times too slow, for no known reason, and Fe(CO)4 with H2, which changes spin, 20,000 times too fast. Its 20 activation energies are off by 7 kJ/mol (42%), which missed. In that order CCSD(T), which lacks that Ti case, is off by 6%, 16%, elevenfold, eightfold and 21%. Four more cases have no calculated rate. Nearly all the rates are of silanes and germanes, and none is of Mo, W, Ru, Rh or Ir, nor of an exchange between centres, a silylation, an addition to an oxo or a transfer of O.", "In 47 random cases with a rate, most of them small, a separate search from other random starts gave one over ten times higher in 1 (2%), by 300,000 times, and over ten times lower in 2.", "DFT refines only the potential's lowest saddle for a stage, unless that fails. "], "molecules": {"TiHF3": {"spin": "singlet", "reacting_bonds": ["Ti–F 1.75 Å, order 0.98"], "dipole_D": 0.28, "symmetry_number": 3}, "BH3": {"spin": "singlet", "reacting_bonds": ["B–H 1.20 Å, order 0.98"], "charges_e": ["B +0.18"], "dipole_D": 0.0, "symmetry_number": 6}, "TiH2F2": {"spin": "singlet", "reacting_bonds": ["Ti–H 1.68 Å, order 0.97"], "dipole_D": 0.52, "symmetry_number": 2}, "BH2F": {"spin": "singlet", "reacting_bonds": ["B–F 1.32 Å, order 1.21"], "charges_e": ["B +0.26"], "dipole_D": 0.79, "symmetry_number": 2}}, "reaction_enthalpy_at_298_K_kJ_mol": {"ωB97M-V": 63.0, "PW6B95-D3(BJ)": 63.6, "PBE0-D3(BJ)": 68.0, "r²SCAN-D4": 78.5, "CCSD(T)": 70.1, "range": "15.5 kJ/mol, 23% of their mean size", "signs": "agree"}, "of_which_zero_point_kJ_mol": -0.9, "reaction_entropy_at_298_K_J_mol_K": 17.5, "ωB97M-V_reaction_free_energy_at_1_bar_kJ_mol": {"100 °C": 56.5, "200 °C": 54.9, "300 °C": 53.2, "400 °C": 51.6}, "paths": [{"whole_spin": "singlet", "tries": 64, "path": "The lowest found. A lower one may exist.", "stages": [{"no_barrier": "On the potential the free reactants can fall together into the products' complex with no barrier. ωB97X-D3(BJ) single points at 21 places on that approach, from +0 to -66 kJ/mol over those molecules in their lowest spins, show none over 4 kJ/mol, though one between two of them wouldn't show, and that functional and basis tend to bind more than ωB97M-V does."}], "lowest_complexes_found": [{"what": "the reactants' complex", "enthalpy_over_the_free_reactants_at_298_K_kJ_mol": {"ωB97M-V": -159.7, "PW6B95-D3(BJ)": -178.9, "PBE0-D3(BJ)": -186.4, "r²SCAN-D4": -194.2, "range": "34.5 kJ/mol, 19% of their mean size", "signs": "agree"}, "entropy_at_298_K_J_mol_K": -156.0, "parting": ["Ti–F 1.74 Å, order 1.01", "B–H 1.25 Å, order 0.71"], "forming": ["Ti–H 1.99 Å, order 0.25", "B–F 3.20 Å, order 0.00"], "other_bonds_between_the_two": ["Ti–B 2.14 Å, order 0.62", "Ti–H 1.99 Å, order 0.25", "H–B 1.25 Å, order 0.71"], "charge_on_the_first_reactants_atoms_e": 0.1}]}], "rates": {"no_saddle": "The methods enter only by the reaction's free energy, so their agreement says nothing of the rate's error.", "°C": [100, 200, 300, 400], "log10_rate_constant_cm3_per_molecule_and_s": {"ωB97M-V": [-17.3, -15.3, -14.1, -13.2], "PW6B95-D3(BJ)": [-17.3, -15.4, -14.1, -13.3], "PBE0-D3(BJ)": [-18.0, -15.9, -14.6, -13.6], "r²SCAN-D4": [-19.4, -17.0, -15.5, -14.4], "CCSD(T)": [-18.2, -16.1, -14.7, -13.8], "range": [2.1, 1.7, 1.4, 1.2]}, "ωB97M-V_log10_chance_per_collision": [-8.1, -6.2, -5.0, -4.1], "ωB97M-V_limited_at_300_°C_by": "the products' parting, so this is only a ceiling, and the need to line up can make the real rate far lower"}, "doubts": ["Some of these results are doubtful; see the notes after them."], "notes_on_the_results": {"doubts": ["At 100 °C and 1 bar a complex's free energy in ωB97M-V is 101 kJ/mol under both the free reactants' and the products'. So once collisions have cooled it the pair can be held there, and the products may come far more slowly than this rate, which counts only free reactants."]}, "run_times": ["search over shapes, conformers and spins, with the learned potential OrbMol-v2, 4 runs (4 to 5 atoms): 12 to 18 s each on 4 vCPUs (AMD EPYC).", "ωB97X-D3(BJ) relaxations and vibrations, and single points in four functionals, in PySCF, 4 runs (4 to 5 atoms): 14 to 113 s each on 4 vCPUs (AMD EPYC).", "search for a reaction's path, with the learned potential OrbMol-v2 (9 atoms): 202 s on 16 vCPUs (AMD EPYC).", "ωB97X-D3(BJ) single points along a path, in PySCF (9 atoms): 134 s on 8 vCPUs (AMD EPYC).", "ωB97X-D3(BJ) relaxation of a complex, its vibrations, and single points in four functionals, in PySCF (9 atoms): 216 s on 8 vCPUs (AMD EPYC).", "CCSD(T) in a triple-zeta basis, and MP2 in that and a quadruple-zeta one, in PySCF (5 atoms): 88 s on 8 vCPUs (AMD EPYC).", "CCSD(T) in a triple-zeta basis, and MP2 in that and a quadruple-zeta one, in PySCF, 3 runs (4 to 5 atoms): 5 to 105 s each on 4 vCPUs (AMD EPYC)."]}